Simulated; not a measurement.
{"formula": "Sc11Mg9Pt4", "space_group": "Cmmm", "property": "Bader charges", "method": {"name": "r²SCAN, with Bader's analysis of the density", "program": "our DFT code", "known_error": "In our tests on over 100 crystals, our DFT code's and VASP's mean charges of an element differed by 0.01 e in the median, and by about 0.3 e at most, in perchlorates, where our DFT code's match a calculation with all the electrons."}, "notes": ["Sites are numbered by element in the order of the structure's list, and are given only where an element's atoms differ by 0.05 e or more.", "A Bader charge is not an oxidation state: in a salt it's usually smaller, and in an alloy it also counts how the atoms share the space.", "Our own script averages the atoms' charges, and gives any maximum of the density on a bond between two like atoms of a non-metal or metalloid to those atoms.", "Electrons between the atoms, as in an electride, count as an atom's unless the density has a maximum there.", "The values leave out spin–orbit coupling."], "caution": "Some of these results are doubtful; see the notes after them.", "values": {"mean_charges_e": {"Sc": 1.19, "Mg": null, "Pt": -3.13}, "charges_of_unlike_sites_e": {"Sc1": 0.76, "Sc2": 1.5, "Sc3": 0.86, "Sc4": 1.51, "Sc5": 1.15}, "mean_basin_volumes_Å3": {"Sc": 15.4, "Mg": 19.8, "Pt": 38.4}, "electrons_outside_the_atoms_per_formula_unit": null}, "structure": {"cell": {"a": 14.141, "b": 21.296, "c": 3.428}, "sites": [["Sc", "2a", 0, 0, 0], ["Sc", "4g", 0.3103, 0, 0], ["Sc", "4i", 0, 0.1545, 0], ["Sc", "4i", 0, 0.3718, 0], ["Sc", "8p", 0.2529, 0.3308, 0], ["Mg", "2c", 0.5, 0, 0.5], ["Mg", "8q", 0.1072, 0.2593, 0.5], ["Mg", "8q", 0.1461, 0.0721, 0.5], ["Pt", "8q", 0.1497, 0.399, 0.5]], "relaxed_in": "r²SCAN", "starting_structure": "a guess, made by putting other elements into a known structure and scaling its cell"}, "ground_state": {"method": "r²SCAN", "program": "our DFT code", "energy_above_hull_meV_per_atom": 12, "magnetic_order": "ferromagnetic", "kind_of_order_is_decided_in_this_method": false}, "notes_on_the_results": {"notes": ["The density has maxima away from the nuclei, whose 1.55 electrons per formula unit belong to no atom.", "Some are so faint that a small change of the density could remove them. Mg has +0.11 e with them and about −0.07 without, so its charge is not settled.", "The basins leave out 3% of the cell, where the density is under 0.001 electrons per bohr³ or belongs to no atom.", "The remaining notes are on the crystal's structure and ground state.", "The magnetic order is undecided, since the lowest states are too close to rank with confidence. DFT often gives a metal weak moments that the real one lacks, so this one's may not be real."]}, "run_times": {"this_property": ["Our DFT code, r²SCAN single point with Bader charges, 2 runs (24 atoms, 192 k-points, spin-polarised): 2.3 to 4.4 min each on 16 vCPUs (Intel Xeon)."]}}